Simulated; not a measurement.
{"property": "ideal tensile strength", "host": "Ge", "host_structure": "diamond-cubic", "load": "tension along [1 1 1]", "guest": "S on 1 of 16 Ge sites", "cell": "Ge15S", "series": ["The ideal strength of diamond-cubic Ge in tension along [1 1 1], with a guest on 1 of 16 Ge sites", "The ideal strength of diamond-cubic Ge in tension along [1 1 1], by its share of S on Ge sites"], "definition": "The crystal is stretched along [1 1 1], which is z, with its atoms and the other five stresses relaxed. The x axis is along [1 -1 0]. The guests form an ordered, neutral superlattice, whether or not so much would dissolve. Its planes of guests can set the peak, so a random solution's strength may be quite different. The ideal strength is the first peak of the true stress against the engineering strain, along a path that keeps the cell's periodicity and the symmetry that the load leaves. It is an upper bound for a crystal with no defects, and real ones usually fail far below it.", "method": "r²SCAN, PBEsol and RPBE each relaxed the crystal and followed its own path, in VASP 6.6.1 (a patched build), in a cell of 16 atoms with 216 k-points and Gaussian smearing of 0.1 eV. All values are from plane waves to 600 eV and the PAW datasets Ge_d_GW and S_h. Stresses were corrected for the basis's Pulay stress. An optimiser of ours relaxed whatever the load's symmetry leaves free, until what was left should change the stress by about 1% or 0.02 GPa, though a point, even the peak, can be some 6% high where the crystal is about to give way. The highest point was then nudged, within that symmetry, and relaxed again more tightly. A fall of under 2% or 0.1 GPa isn't counted as a peak. The peak is the highest calculated point, so its strain can be off by half a step, and its stress can be about 2% low. HSE06 is a single point at r²SCAN's peak, on 8 k-points. Its stress is the slope of its energy along that path, with r²SCAN's change to the finer mesh added, so it only estimates its own peak. The runs had no spin, and at the highest stress a start from parallel moments found no lower state. With no load, the cell was also relaxed from a shake, which found nothing over 0.015 eV lower. It was then relaxed with each unlike bond of the guest pulled open by 1 Å, and with two open, which found nothing over 0.01 eV lower. The pure host's path, on its own usual k-mesh, was tested near its highest stress, and further back if it was unstable there. The test took the phonons by finite displacements (Phonopy), at the 16 wavevectors of a supercell of 32 atoms with 54 k-points, and long waves in every direction from the elastic constants under that stress. It misses instabilities at other wavevectors, and any that has healed by that strain. Wavevectors are in the conventional cell's reciprocal vectors. Gaps are those on the k-mesh. There is no spin–orbit coupling, zero-point motion or temperature.", "known_errors": "Values of this sort haven't been checked against measurements. In a sample of cases, a finer k-mesh with less smearing moved most peaks by under 1%, but several metals' by up to 7%. Where a curve pauses, the mesh can also decide whether that pause counts as the first peak, and so change the value severalfold. Single points in a second code, our DFT code, on the same structures gave most peak stresses within 2%, and all over 1 GPa within 6%. Where PBEsol's peak was estimated in the same way as HSE06's, as a test, it missed that functional's own by 1% at the median, but by over 10% in a few cases. With free carriers the first slope is less certain than the peak. On the finer mesh with less smearing it rose by 6% with B in Si, though it didn't move with Si in AlN.", "doubts": ["Some of these results are doubtful; see the notes after them."], "peak_stress_GPa": {"r2SCAN": 10.4, "PBEsol": 10.0, "RPBE": 7.69, "HSE06": 10.7}, "agreement": "The methods span 3.01 GPa, or 31% of their mean size.", "strain_at_the_peak_percent": {"r2SCAN": 17.5, "PBEsol": 20.0, "RPBE": 17.5}, "how_the_path_ends": {"r2SCAN, PBEsol and RPBE": "The stress passes through a smooth peak."}, "earlier_instability": "Whether a distortion that the path forbids sets in earlier wasn't tested. In r²SCAN, in the pure host, no tested phonon or long wave is clearly unstable at a strain of 15.0%, where the stress is 98% of its highest.", "pure_host_peak_stress_on_the_same_k_points_GPa": {"r2SCAN": 14.6, "PBEsol": 13.6, "RPBE": 10.9}, "change_from_the_pure_host_percent": {"r2SCAN": -28.7, "PBEsol": -26.3, "RPBE": -29.5}, "agreement_on_the_change": "The methods agree on the sign. They span 3.2 percentage points, or 11% of their mean size.", "unstrained_crystal": {"space_group": "R3m (160)", "conventional_cell_to_which_the_indices_refer_as_a_mean_over_the_supercell": {"r2SCAN": {"a_ang": 5.71}, "PBEsol": {"a_ang": 5.705}, "RPBE": {"a_ang": 5.853}}, "volume_that_the_guest_adds_good_to_about_1_r2SCAN_ang3": 5.8, "structure_r2SCAN": {"cell_ang": [[-4.039, -2.332, 6.593], [4.039, -2.332, 6.593], [0.0, 4.663, 6.593]], "atoms_ang": ["Ge 0.000 0.000 2.531", "Ge 0.000 2.336 3.293", "Ge 0.000 2.276 5.750", "Ge 2.023 -1.168 3.293", "Ge 1.971 -1.138 5.750", "Ge 2.023 1.168 6.597", "Ge 2.015 1.164 9.068", "Ge -2.023 -1.168 3.293", "Ge -1.971 -1.138 5.750", "Ge -2.023 1.168 6.597", "Ge -2.015 1.164 9.068", "Ge 0.000 -2.336 6.597", "Ge 0.000 -2.327 9.068", "Ge 0.000 0.000 9.890", "Ge 0.000 0.000 12.358", "S 0.000 0.000 0.000"]}}, "path_r2SCAN": {"columns": ["strain_percent", "stress_GPa", "energy_meV_per_atom", "volume_change_percent", "strain_along_x_percent", "strain_along_y_percent", "the_Ge–S_bond_that_stretches_most_ang", "gap_eV"], "rows": ["0.0 | 0.0 | 0.0 | 0.0 | 0.0 | 0.0 | 2.532 | 0.0", "1.0 | 0.98 | 0.7 | 0.5 | -0.2 | -0.2 | 2.566 | 0.0", "2.5 | 2.17 | 4.1 | 1.1 | -0.7 | -0.7 | 2.665 | 0.0", "5.0 | 4.14 | 15.5 | 2.5 | -1.2 | -1.2 | 2.83 | 0.0", "7.5 | 6.02 | 33.7 | 4.2 | -1.5 | -1.5 | 2.961 | 0.0", "10.0 | 7.66 | 57.9 | 6.0 | -1.8 | -1.8 | 3.084 | 0.0", "12.5 | 9.02 | 87.3 | 7.8 | -2.1 | -2.1 | 3.207 | 0.0", "15.0 | 9.99 | 120.5 | 9.7 | -2.3 | -2.3 | 3.34 | 0.0", "17.5 | 10.4 | 156.0 | 11.7 | -2.5 | -2.5 | 3.487 | 0.0", "20.0 | 10.3 | 191.9 | 13.6 | -2.7 | -2.7 | 3.634 | 0.0", "22.5 | 9.49 | 226.3 | 15.5 | -2.9 | -2.9 | 3.86 | 0.0"]}, "path_PBEsol_strain_percent_and_stress_GPa": "0.0 0.09; 1.0 0.99; 2.5 2.26; 5.0 4.29; 7.5 6.11; 10.0 7.68; 12.5 8.82; 15.0 9.61; 17.5 9.91; 20.0 10.0; 20.7 9.97; 21.2 9.93; 22.5 9.63", "path_RPBE_strain_percent_and_stress_GPa": "0.0 0.06; 1.0 0.8; 2.5 1.81; 5.0 3.27; 7.5 4.77; 10.0 5.98; 12.5 6.8; 15.0 7.51; 17.5 7.69; 18.8 7.64; 20.0 7.48", "at_the_highest_stress_r2SCAN": {"space_group": "R3m (160)", "stresses_xx_yy_zz_yz_xz_xy_GPa_tension_positive": [-0.01, -0.01, 10.4, 0.0, 0.0, 0.0], "bonds_in_the_cell_with_their_lengths_unstrained_and_here_ang": ["1 Ge–S: 2.53 to 3.49", "3 Ge–Ge: 2.47 to 2.90", "1 Ge–Ge: 2.47 to 2.82", "3 Ge–Ge: 2.46 to 2.69", "6 Ge–Ge: 2.46 to 2.55", "6 Ge–Ge: 2.47 to 2.49", "6 Ge–Ge: 2.47 to 2.48", "3 Ge–Ge: 2.46 to 2.41", "3 Ge–S: 2.53 to 2.43"], "structure": {"cell_ang": [[-3.937, -2.273, 7.747], [3.937, -2.273, 7.747], [0.0, 4.546, 7.747]], "atoms_ang": ["Ge 0.000 0.000 3.196", "Ge 0.000 2.285 3.948", "Ge 0.000 2.258 6.640", "Ge 1.979 -1.143 3.948", "Ge 1.955 -1.129 6.640", "Ge 1.988 1.148 7.780", "Ge 1.964 1.134 10.676", "Ge -1.979 -1.143 3.948", "Ge -1.955 -1.129 6.640", "Ge -1.988 1.148 7.780", "Ge -1.964 1.134 10.676", "Ge 0.000 -2.296 7.780", "Ge 0.000 -2.267 10.676", "Ge 0.000 0.000 11.676", "Ge 0.000 0.000 14.492", "S 0.000 0.000 -0.290"]}}, "gaps_there_on_HSE06's_mesh_eV": {"HSE06": 0.0, "r2SCAN": 0.0}, "notes_on_the_results": {"doubts": ["HSE06's estimate is rough, since on its coarser k-mesh the same estimate of r²SCAN's own stress is 12% off."]}, "run_times": ["r²SCAN relaxation of the crystal, in VASP, 2 runs (2 atoms): 35 to 154 s each on 16 vCPUs (AMD EPYC).", "r²SCAN relaxations of the crystal with its guest, in VASP (16 atoms): 3,247 s on 32 vCPUs (AMD EPYC).", "r²SCAN relaxation of the crystal, in VASP, 2 runs (16 atoms): 3,060 to 3,465 s each on 32 vCPUs (AMD EPYC).", "r²SCAN relaxations along the path, in VASP, 7 runs (16 atoms): 1,604 to 4,326 s each on 32 vCPUs (AMD EPYC, Intel Xeon).", "r²SCAN relaxations along the path, in VASP, 3 runs (2 atoms): 599 to 1,359 s each on 16 vCPUs (AMD EPYC).", "r²SCAN phonons and stiffness of the unstrained crystal, in VASP (32 atoms): 3,230 s on 32 vCPUs (AMD EPYC).", "r²SCAN phonons and stiffness of the strained crystal, in VASP (32 atoms): 3,542 s on 32 vCPUs (AMD EPYC).", "r²SCAN single point at the peak, and a trial of moments, in VASP (16 atoms): 1,745 s on 32 vCPUs (AMD EPYC).", "HSE06 single point at the peak, in VASP (16 atoms): 2,528 s on 32 vCPUs (Intel Xeon).", "r²SCAN single point at the peak, in VASP (16 atoms): 97 s on 32 vCPUs (AMD EPYC).", "PBEsol relaxation of the crystal, in VASP (16 atoms): 644 s on 32 vCPUs (AMD EPYC).", "PBEsol relaxations along the path, in VASP, 6 runs (16 atoms): 630 to 1,951 s each on 32 vCPUs (AMD EPYC).", "PBEsol relaxation of the crystal, in VASP (2 atoms): 47 s on 16 vCPUs (AMD EPYC).", "PBEsol relaxations along the path, in VASP (2 atoms): 246 s on 16 vCPUs (AMD EPYC).", "RPBE relaxation of the crystal, in VASP (16 atoms): 389 s on 32 vCPUs (AMD EPYC).", "RPBE relaxations along the path, in VASP, 4 runs (16 atoms): 1,239 to 1,646 s each on 32 vCPUs (AMD EPYC, Intel Xeon).", "RPBE relaxation of the crystal, in VASP (2 atoms): 286 s on 16 vCPUs (AMD EPYC).", "RPBE relaxations along the path, in VASP (2 atoms): 267 s on 16 vCPUs (Intel Xeon)."]}